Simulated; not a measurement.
{"property": "local vibrational modes of a defect", "host": "orthorhombic Si₂N₂O", "formula": "Si2N2O", "defect": "F on a site of O paired with a vacancy of N", "symbol": "F_O–v_N", "charge": "-1", "space_group_of_the_host": "Cmc2_1", "series": ["Local modes of F on a site of O paired with another defect, in orthorhombic Si₂N₂O", "Local modes of F_O–v_N in orthorhombic Si₂N₂O, by charge", "Local modes of F_O–v_N(-1) across hosts"], "method": "Every value is calculated by DFT, and not measured, in the plane-wave PAW program VASP 6.6.1, and is in the meta-GGA r²SCAN unless it's under another method's name. The cell has 80 sites, on the lattice of r²SCAN in our DFT code, with one mean-value k-point, a cutoff of 500 eV and the PAW files F_GW_new, N_GW_new, O_GW_new and Si. Its charge has a uniform background, and its forces no correction for that. Each run began with a rough one in PBEsol, from neutral atoms, whose mismatch in charge can set off a BRMIX warning there. The form and spin that it starts from were the lowest at this charge in HSE06, in a search of many sites, shapes and spins in our DFT code, on an earlier build, in which this charge is stable for some Fermi levels. That leaves out states whose carrier spreads into the host's bands. Such a search misses a lower form in about 4% of cases. r²SCAN relaxed that start, and moved the light atom (F#1) by ±0.02 Å along three axes. The other force constants began as the perfect supercell's in r²SCAN, with guessed springs for new bonds. Those that a local mode needs were then calculated, by further moves along it, until at least 95% of it lay along calculated moves. That analysis is by our own code. To compare methods, the screened hybrid HSE06 and the GGAs PBEsol and RPBE were each set to relax the defect in that cell, and to move one light atom there along its stiffest axis. All keep that one lattice. Each method's own would change its values. There is no dispersion term, spin–orbit coupling, temperature or zero-point expansion of the lattice.", "lab_check": "For modes of heavier atoms, r²SCAN passed a check against 45 measured lines in semiconductors, with none in an oxide. It found no mode for one. Its harmonic values of the rest were 2.0% off on average and 9% at worst, and its changes between defects in one host were 8% off, with the right sign in 269 of the 270 that were over 3%. HSE06 was about 2% off, and PBEsol and RPBE 3 to 4% too low. Over both H and heavier atoms, 45 isotope shifts were 4.6% off. Most of the measured lines were read in abstracts, reviews and tables, and no mode in a gap of the host's bands was among them.", "known_error": "In 95 defects in oxides, nitrides and other crystals with wide gaps, a cell of about twice this size changed local modes by 0.5% on average and 2.6% at most, but for one that relaxed otherwise. A 2×2×2 k-mesh changed those of about 120 defects by 0.2% on average and 3% at most. Harder PAW files at 950 eV changed 115 defects' modes by 0.5% on average and 7% at most. Moving every atom changed three defects' by at most 0.2%. A mode near a band's edge can count as local in one cell and not in another, and one can be missed if it's weakly localised, above all in a gap, or if it lies mostly on a displaced neighbour. Under 1,000 cm⁻¹ HSE06's values, which come from its forces, are now and then rough. ", "definitions": "A local mode here lies outside the perfect crystal's phonon bands (over 1% above their top, or in a gap and 2.5% clear of them), and has at least 30% of its kinetic energy on the light atoms and their neighbours. The defect's other atoms may have modes of their own, which are given apart, and only where they were calculated and lie over 2% above the bands. The point group is that of the atoms within about 3 Å of the defect, to 0.05 Å. Modes that it makes degenerate are given as one, at their mean, since the cell's shape and its k-points can split them, and can lower the point group too. Wavenumbers are harmonic unless they're called anharmonic, and are for each element's commonest isotope. Whether a mode shows in infrared absorption or Raman scattering isn't calculated. A light atom's force constants and own wavenumbers are with every other atom held, along its three principal axes, and aren't lines of a spectrum. Its quartiles are those of the wavenumbers among which its kinetic energy along that axis is shared once all atoms move. Inside the host's bands these are rough, since they rest mostly on the perfect crystal's force constants, and are no sharp lines. A small v is a vacancy.", "structure_in_r²SCAN": {"shape": "One F lies between the sites, with 1 Si at 1.68 Å. A 2-fold site of O is empty, 1.69 Å from the F. A 3-fold site of N is empty, 3.94 Å from the F. The two empty sites are 2.72 Å apart. Of the host's other atoms, these have drawn together: Si–Si from 3.14 to 2.50 Å.", "point_group": "C1", "atoms_Å": {"F#1": "0.000 0.000 0.000", "Si#2": "-0.725 -1.475 0.331"}, "largest_force_left_eV/Å": 0.008}, "electrons_in_r²SCAN": {"net_spin_μB": 1, "moments_in_the_atoms'_spheres_μB": {"Si#2": 0.09}, "least_gap_within_one_spin_at_the_k_point_eV": 2.18, "energies_of_other_net_spins_above_it_unrelaxed_eV": {"3 μB": 4.36}}, "top_of_the_host's_phonon_bands_in_r²SCAN": "1209 cm⁻¹, from the force constants of a perfect cell of 160 sites. Those lack the long-range field of the longest longitudinal optical waves, which may lie higher, or in a gap. Without that field a gap among the optical bands can also close, and a mode in it then isn't listed.", "local_modes": "In r²SCAN none was found about F#1, whose motion is shared among the host's own modes, or only weakly localised.", "light_atoms_in_r²SCAN": [{"atom": "F#1", "neighbours_Å": {"Si#2": 1.677}, "principal_axes": [{"axis": "-0.40 -0.88 0.25", "force_constant_eV/Å²": 21.8, "own_wavenumber_cm⁻¹": 559, "quartiles_cm⁻¹": [290, 600, 700]}, {"axis": "-0.91 0.41 -0.03", "force_constant_eV/Å²": 6.08, "own_wavenumber_cm⁻¹": 295, "quartiles_cm⁻¹": [230, 260, 310]}, {"axis": "0.08 0.24 0.97", "force_constant_eV/Å²": 2.62, "own_wavenumber_cm⁻¹": 194, "quartiles_cm⁻¹": [130, 140, 180]}]}], "own_wavenumber_of_F#1_along_its_stiffest_axis": {"by_method_cm⁻¹": {"r²SCAN": 559, "HSE06": 566, "PBEsol": 540, "RPBE": 532}, "methods'_range_as_%_of_their_mean": 6.1}, "bonds_by_method_Å": {"F#1–Si#2": {"r²SCAN": 1.677, "HSE06": 1.671, "PBEsol": 1.691, "RPBE": 1.701}}, "host_crystal": {"primitive_cell_Å": ["0.0000 0.0000 4.8559", "4.4423 2.7505 0.0000", "-4.4423 2.7505 0.0000"], "supercell_matrices": {"80 sites": [[0, 2, 0], [1, -1, -2], [-2, 1, 0]]}}, "run_times": ["r²SCAN relaxation, force constants and local modes, in VASP, in the small cell (79 atoms): 1,319 s on 16 vCPUs (AMD EPYC).", "HSE06 relaxation and displacements, in VASP, in the small cell (79 atoms): 2,003 s on 32 vCPUs (Intel Xeon).", "PBEsol relaxation and displacements, in VASP, in the small cell (79 atoms): 425 s on 16 vCPUs (Intel Xeon).", "RPBE relaxation and displacements, in VASP, in the small cell (79 atoms): 1,003 s on 16 vCPUs (AMD EPYC).", "r²SCAN single point at another spin, in VASP, in the small cell (79 atoms): 147 s on 16 vCPUs (AMD EPYC)."]}